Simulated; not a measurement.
{"property": "local vibrational modes of a defect", "host": "3C-SiC", "formula": "SiC", "defect": "C on a site of Si paired with a vacancy of Si", "symbol": "C_Si–v_Si", "charge": "-1", "space_group_of_the_host": "F-43m", "series": ["Local modes of C on a site of Si paired with another defect, in 3C-SiC", "Local modes of C_Si–v_Si in 3C-SiC, by charge", "Local modes of C_Si–v_Si(-1) across hosts"], "method": "Every value is calculated by DFT, and not measured, in the plane-wave PAW program VASP 6.6.1, and is in the meta-GGA r²SCAN unless it's under another method's name. The cell has 90 sites, on the lattice of r²SCAN in our DFT code, with one mean-value k-point, a cutoff of 500 eV and the PAW files C_GW_new and Si. Its charge has a uniform background, and its forces no correction for that. Each run began with a rough one in PBEsol, from neutral atoms, whose mismatch in charge can set off a BRMIX warning there. The form and spin that it starts from were the lowest at this charge in HSE06, in a search of many sites, shapes and spins in our DFT code, on an earlier build, in which this charge is stable for some Fermi levels. That leaves out states whose carrier spreads into the host's bands. Such a search misses a lower form in about 4% of cases. r²SCAN relaxed that start, and moved the light atom (C#1) by ±0.02 Å along three axes. The other force constants began as the perfect supercell's in r²SCAN, with guessed springs for new bonds. Those that a local mode needs were then calculated, by further moves along it, until at least 95% of it lay along calculated moves. That analysis is by our own code. To compare methods, the screened hybrid HSE06 and the GGAs PBEsol and RPBE were each set to relax the defect in that cell, and to move it there along the highest of those modes, up to three (only the highest of a degenerate set), allowing for a small change in their shape. All keep that one lattice. Each method's own would change its values. There is no dispersion term, spin–orbit coupling, temperature or zero-point expansion of the lattice.", "lab_check": "For modes of heavier atoms, r²SCAN passed a check against 45 measured lines in semiconductors, with none in an oxide. It found no mode for one. Its harmonic values of the rest were 2.0% off on average and 9% at worst, and its changes between defects in one host were 8% off, with the right sign in 269 of the 270 that were over 3%. HSE06 was about 2% off, and PBEsol and RPBE 3 to 4% too low. Over both H and heavier atoms, 45 isotope shifts were 4.6% off. Most of the measured lines were read in abstracts, reviews and tables, and no mode in a gap of the host's bands was among them.", "known_error": "In 95 defects in oxides, nitrides and other crystals with wide gaps, a cell of about twice this size changed local modes by 0.5% on average and 2.6% at most, but for one that relaxed otherwise. A 2×2×2 k-mesh changed those of about 120 defects by 0.2% on average and 3% at most. Harder PAW files at 950 eV changed 115 defects' modes by 0.5% on average and 7% at most. Moving every atom changed three defects' by at most 0.2%. A mode near a band's edge can count as local in one cell and not in another, and one can be missed if it's weakly localised, above all in a gap, or if it lies mostly on a displaced neighbour. Under 1,000 cm⁻¹ HSE06's values, which come from its forces, are now and then rough. ", "definitions": "A local mode here lies outside the perfect crystal's phonon bands (over 1% above their top, or in a gap and 2.5% clear of them), and has at least 30% of its kinetic energy on the light atoms and their neighbours. The defect's other atoms may have modes of their own, which are given apart, and only where they were calculated and lie over 2% above the bands. The point group is that of the atoms within about 3 Å of the defect, to 0.05 Å. Modes that it makes degenerate are given as one, at their mean, since the cell's shape and its k-points can split them, and can lower the point group too. Wavenumbers are harmonic unless they're called anharmonic, and are for each element's commonest isotope. Whether a mode shows in infrared absorption or Raman scattering isn't calculated. A light atom's force constants and own wavenumbers are with every other atom held, along its three principal axes, and aren't lines of a spectrum. Its quartiles are those of the wavenumbers among which its kinetic energy along that axis is shared once all atoms move. Inside the host's bands these are rough, since they rest mostly on the perfect crystal's force constants, and are no sharp lines. A small v is a vacancy.", "structure_in_r²SCAN": {"shape": "One C lies on a 4-fold site of Si, with 4 C at 1.57 to 1.69 Å. A 4-fold site of Si is empty, 3.12 Å from the C.", "point_group": "Cs", "atoms_Å": {"C#1": "0.000 0.000 0.000", "C#2": "0.836 -0.835 -1.036", "C#3": "0.989 0.954 0.976", "C#4": "-0.954 -0.986 0.981", "C#5": "-0.982 0.981 -0.965", "C#6": "1.050 -3.381 1.180", "C#7": "3.383 -3.386 -1.148", "C#8": "3.386 -1.044 1.176"}, "largest_force_left_eV/Å": 0.009}, "electrons_in_r²SCAN": {"net_spin_μB": 3, "moments_in_the_atoms'_spheres_μB": {"C#2": 0.44, "C#6": 0.35, "C#7": 0.33, "C#8": 0.35}, "least_gap_within_one_spin_at_the_k_point_eV": 1.48, "energies_of_other_net_spins_above_it_unrelaxed_eV": {"1 μB": 0.09, "5 μB": 2.28}}, "top_of_the_host's_phonon_bands_in_r²SCAN": "965 cm⁻¹, from the force constants of a perfect cell of 216 sites. Those lack the long-range field of the longest longitudinal optical waves, which may lie higher, or in a gap. Without that field a gap among the optical bands can also close, and a mode in it then isn't listed.", "local_modes": [{"r²SCAN_wavenumber_cm⁻¹": 699, "degeneracy": 1, "lies": "in the gap between the host's phonon bands, from 644 to 743 cm⁻¹", "motion": "It's mostly a motion of other atoms, with under a tenth of its kinetic energy on C#1.", "shares_of_its_kinetic_energy": {"C#3": 0.29, "C#4": 0.22, "C#5": 0.1, "C#1": 0.04}, "moves_for_a_longest_of_1": {"C#1": "0.06 -0.19 -0.34", "C#2": "0.01 0.01 -0.05", "C#3": "0.70 0.53 0.47", "C#4": "-0.41 -0.68 0.38", "C#5": "-0.29 0.21 -0.48", "C#6": "-0.01 0.03 0.03", "C#8": "-0.05 0.06 0.05"}, "changes_of_bonds_with_those_moves": {"C#1–C#2": -0.32, "C#1–C#3": 1.25, "C#1–C#4": 0.97, "C#1–C#5": 0.52}, "isotopes_in_r²SCAN": [{"change": "¹³C in place of ¹²C at C#1", "wavenumber_cm⁻¹": 698, "shift_cm⁻¹": -1.2}], "by_method_cm⁻¹": {"r²SCAN": 699, "HSE06": 724, "PBEsol": 710, "RPBE": 708}, "methods'_range_as_%_of_their_mean": 3.4}, {"r²SCAN_wavenumber_cm⁻¹": 679, "degeneracy": 1, "lies": "in the gap between the host's phonon bands, from 644 to 743 cm⁻¹", "shares_of_its_kinetic_energy": {"C#4": 0.36, "C#3": 0.26, "C#1": 0.14}, "moves_for_a_longest_of_1": {"C#1": "0.45 0.44 0.00", "C#2": "0.07 0.06 0.01", "C#3": "-0.45 -0.37 -0.62", "C#4": "-0.43 -0.55 0.72", "C#5": "0.10 0.15 -0.01", "C#6": "-0.05 0.02 0.02", "C#8": "0.01 -0.05 -0.01"}, "changes_of_bonds_with_those_moves": {"C#1–C#3": -1.34, "C#1–C#4": 1.49}, "isotopes_in_r²SCAN": [{"change": "¹³C in place of ¹²C at C#1", "wavenumber_cm⁻¹": 675, "shift_cm⁻¹": -3.4}], "by_method_cm⁻¹": {"r²SCAN": 679, "HSE06": 717, "PBEsol": 704, "RPBE": 700}, "methods'_range_as_%_of_their_mean": 5.4}, {"r²SCAN_wavenumber_cm⁻¹": 663, "degeneracy": 1, "lies": "in the gap between the host's phonon bands, from 644 to 743 cm⁻¹", "motion": "It's mostly a motion of other atoms, with under a tenth of its kinetic energy on C#1.", "shares_of_its_kinetic_energy": {"C#5": 0.56, "C#1": 0.08, "C#3": 0.05, "C#4": 0.04}, "moves_for_a_longest_of_1": {"C#1": "0.17 -0.14 0.31", "C#2": "-0.03 0.04 0.15", "C#3": "-0.18 -0.20 -0.12", "C#4": "0.16 0.20 -0.12", "C#5": "-0.52 0.57 -0.64"}, "changes_of_bonds_with_those_moves": {"C#1–C#3": -0.49, "C#1–C#4": -0.44, "C#1–C#5": 1.35}, "isotopes_in_r²SCAN": [{"change": "¹³C in place of ¹²C at C#1", "wavenumber_cm⁻¹": 662, "shift_cm⁻¹": -1.7}, {"change": "¹³C in place of ¹²C at C#5", "no_value": "It then mixes with other modes, or no longer counts as local."}], "by_method_cm⁻¹": {"r²SCAN": 663, "HSE06": 707, "PBEsol": 681, "RPBE": 675}, "methods'_range_as_%_of_their_mean": 6.4}], "light_atoms_in_r²SCAN": [{"atom": "C#1", "neighbours_Å": {"C#2": 1.571, "C#3": 1.685, "C#4": 1.686, "C#5": 1.69}, "principal_axes": [{"axis": "-0.48 0.49 0.73", "force_constant_eV/Å²": 26.4, "own_wavenumber_cm⁻¹": 773, "quartiles_cm⁻¹": [620, 820, 950]}, {"axis": "0.72 0.69 0.01", "force_constant_eV/Å²": 20.7, "own_wavenumber_cm⁻¹": 684, "quartiles_cm⁻¹": [620, 620, 790]}, {"axis": "0.50 -0.53 0.68", "force_constant_eV/Å²": 17.2, "own_wavenumber_cm⁻¹": 625, "quartiles_cm⁻¹": [540, 620, 660]}]}], "bonds_by_method_Å": {"C#1–C#2": {"r²SCAN": 1.571, "HSE06": 1.57, "PBEsol": 1.562, "RPBE": 1.569}}, "host_crystal": {"primitive_cell_Å": ["2.1783 -2.1783 0.0000", "-2.1783 0.0000 -2.1783", "2.1783 2.1783 0.0000"], "supercell_matrices": {"90 sites": [[1, 2, 4], [-1, 3, 1], [-4, -3, -2]]}}, "run_times": ["r²SCAN relaxation, force constants and local modes, in VASP, in the small cell (89 atoms): 3,758 s on 16 vCPUs (AMD EPYC).", "HSE06 relaxation and displacements, in VASP, in the small cell (89 atoms): 1,795 s on 32 vCPUs (Intel Xeon).", "PBEsol relaxation and displacements, in VASP, in the small cell (89 atoms): 584 s on 16 vCPUs (Intel Xeon).", "RPBE relaxation and displacements, in VASP, in the small cell (89 atoms): 611 s on 16 vCPUs (Intel Xeon).", "r²SCAN single point at another spin, in VASP, in the small cell, 2 runs (89 atoms): 118 to 153 s each on 16 vCPUs (AMD EPYC, Intel Xeon)."]}